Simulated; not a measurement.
{"series": "Single impacts of Ar at 75 eV on Si(100)-(2×1), with one Cl on each dimer atom, along the normal", "what_changes": "the aim", "about": "These values are gathered from the members' own records, and the series may have further members that aren't given here. A pair of members is compared in the methods that have both. The methods disagree on it if two put it in opposite orders, each by more than any stated margin, and it's otherwise too close to tell if one is within that margin. Signs are counted likewise. A percentage is null where the mean size is within the margin. Agreement between methods doesn't show that they're right.", "quantities": [{"quantity": "the share of its energy that the projectile takes away, in %", "methods_and_checks": ["Each value is from one trajectory of a neutral atom into a slab at rest, by Born–Oppenheimer dynamics in VASP in the functional that is named. It hasn't been checked against measurements. The periodic cells are small, which can change what leaves and the damage. Such cells were tested against much larger ones with Ar, on a learned potential. Where either cell lost an atom off its top, both lost as many in about 70%. The counts of broken bonds differed by 28% of their mean. Bonds are judged by distance."], "members": [{"member": "a point 0.1 Å from the highest Si atom", "note": "In r²SCAN: The Ar is reflected, and keeps 1.41 eV (1.9% of its energy). Knocked off the top: Cl. Once relaxed, atoms of the slab that have moved by over 1 Å: 3 Si and 1 Cl (the deepest began 6.6 Å beneath the host's top), of which 1 took a like atom's place. The furthest move is 10.45 Å. Bonds between its remaining atoms that are broken: 9 Si–Si and 1 Si–Cl. New ones: 8 Si–Si and 2 Si–Cl (2.14 to 2.48 Å). Its own record lists a doubt.", "r²SCAN": 1.9}, {"member": "a point 0.1 Å from the highest atom, which is Cl", "note": "In r²SCAN: The Ar is reflected, and keeps 0.43 eV (0.6% of its energy). Nothing else leaves within 527 fs. Once relaxed, atoms of the slab that have moved by over 1 Å: 15 Si and 8 Cl (the deepest began 4.0 Å beneath the host's top), of which 6 took a like atom's place. The furthest move is 7.81 Å. Bonds between its remaining atoms that are broken: 23 Si–Si and 2 Si–Cl. New ones: 30 Si–Si and 3 Si–Cl (2.07 to 2.77 Å). Its own record lists a doubt.", "r²SCAN": 0.6}, {"member": "a point 0.1 Å from the middle of the widest gap between the top atoms", "note": "In r²SCAN: The Ar hasn't left by the end, when it's 3.2 Å beneath the host's top, with 0.0 eV of kinetic energy. Knocked out through the back: Si. The impact reaches the slab's back, so the slab wasn't relaxed. Its own record lists a doubt.", "r²SCAN": 0.0}, {"member": "point 1 of an evenly scattered sequence", "note": "In r²SCAN: The Ar hasn't left by the end, when it's 3.2 Å beneath the host's top, with 0.1 eV of kinetic energy. Knocked out through the back: Si. The impact reaches the slab's back, so the slab wasn't relaxed. Its own record lists a doubt.", "r²SCAN": 0.0, "PBEsol": 0.0, "RPBE": 0.0}]}, {"quantity": "the projectile's greatest depth beneath the host's highest atom, in Å", "methods_and_checks": ["Each value is from one trajectory of a neutral atom into a slab at rest, by Born–Oppenheimer dynamics in VASP in the functional that is named. It hasn't been checked against measurements."], "members": [{"member": "a point 0.1 Å from the highest Si atom", "note": "Its own record lists a doubt.", "r²SCAN": -0.34}, {"member": "a point 0.1 Å from the highest atom, which is Cl", "note": "Its own record lists a doubt.", "r²SCAN": -2.7}, {"member": "a point 0.1 Å from the middle of the widest gap between the top atoms", "note": "Its own record lists a doubt.", "r²SCAN": 3.92}, {"member": "point 1 of an evenly scattered sequence", "note": "Its own record lists a doubt.", "r²SCAN": 3.92, "PBEsol": 4.25, "RPBE": 4.05}]}, {"quantity": "the greatest kinetic energy of any of the slab's atoms, in eV", "methods_and_checks": ["Each value is from one trajectory of a neutral atom into a slab at rest, by Born–Oppenheimer dynamics in VASP in the functional that is named. It hasn't been checked against measurements."], "members": [{"member": "a point 0.1 Å from the highest Si atom", "note": "Its own record lists a doubt.", "r²SCAN": 37.91}, {"member": "a point 0.1 Å from the highest atom, which is Cl", "note": "Its own record lists a doubt.", "r²SCAN": 49.39}, {"member": "a point 0.1 Å from the middle of the widest gap between the top atoms", "note": "Its own record lists a doubt.", "r²SCAN": 60.95}, {"member": "point 1 of an evenly scattered sequence", "note": "Its own record lists a doubt.", "r²SCAN": 61.01, "PBEsol": 62.17, "RPBE": 60.81}]}, {"quantity": "the potential energy at the step with the greatest force on the projectile, in eV", "methods_and_checks": ["Single points in VASP on structures from one r²SCAN trajectory for each member, counted from the slab at rest and the projectile far away. All the methods share those structures, and what an impact leaves is partly chance, so their agreement doesn't make a jump between members a trend. No such energy has been checked against a measurement."], "members": [{"member": "a point 0.1 Å from the highest Si atom", "note": "Its own record lists a doubt.", "r²SCAN": 26.18, "r²SCAN+rVV10": 26.0, "PBEsol": 24.89, "RPBE": 26.22}, {"member": "a point 0.1 Å from the highest atom, which is Cl", "note": "Its own record lists a doubt.", "r²SCAN": 38.68, "r²SCAN+rVV10": 38.54, "PBEsol": 37.38, "RPBE": 38.7}, {"member": "a point 0.1 Å from the middle of the widest gap between the top atoms", "note": "Its own record lists a doubt.", "r²SCAN": 34.83, "r²SCAN+rVV10": 34.64, "PBEsol": 33.65, "RPBE": 35.39}, {"member": "point 1 of an evenly scattered sequence", "note": "Its own record lists a doubt.", "r²SCAN": 35.24, "r²SCAN+rVV10": 35.06, "PBEsol": 34.07, "RPBE": 35.81}], "agreement": {"margin": 0.2, "all methods": {"on_each_member's_sign": {"agree": 4, "disagree": 0}, "on_each_pair's_order": {"agree": 6, "disagree": 0}}, "r²SCAN+rVV10 against r²SCAN": {"on_each_member's_sign": {"agree": 4, "disagree": 0}, "on_each_pair's_order": {"agree": 6, "disagree": 0}, "mean_difference": -0.172, "mean_absolute_difference_as_percent_of_the_mean_size": 0.5, "mean_absolute_difference_in_changes_between_members_as_percent_of_their_mean_size": 0.4}, "PBEsol against r²SCAN": {"on_each_member's_sign": {"agree": 4, "disagree": 0}, "on_each_pair's_order": {"agree": 6, "disagree": 0}, "mean_difference": -1.23, "mean_absolute_difference_as_percent_of_the_mean_size": 3.7, "mean_absolute_difference_in_changes_between_members_as_percent_of_their_mean_size": 1.3}, "RPBE against r²SCAN": {"on_each_member's_sign": {"agree": 4, "disagree": 0}, "on_each_pair's_order": {"agree": 6, "disagree": 0}, "mean_difference": 0.298, "mean_absolute_difference_as_percent_of_the_mean_size": 0.9, "mean_absolute_difference_in_changes_between_members_as_percent_of_their_mean_size": 5.7}}}, {"quantity": "the lasting energy of the relaxed slab and of all that left it, in eV", "methods_and_checks": ["Single points in VASP on structures from one r²SCAN trajectory for each member, counted from the slab at rest and the projectile far away. All the methods share those structures, and what an impact leaves is partly chance, so their agreement doesn't make a jump between members a trend. No such energy has been checked against a measurement. The periodic cells are small, which can change what leaves and the damage. Such cells were tested against much larger ones with Ar, on a learned potential. Where either cell lost an atom off its top, both lost as many in about 70%. The counts of broken bonds differed by 28% of their mean. Bonds are judged by distance."], "members": [{"member": "a point 0.1 Å from the highest Si atom", "note": "One k-point couples the damage to its periodic images, so each method's value includes +0.55 eV, by which a shifted 2×2 mesh changes r²SCAN's on the same structures. Its own record lists a doubt.", "r²SCAN": 11.13, "r²SCAN+rVV10": 11.12, "PBEsol": 10.19, "RPBE": 10.61}, {"member": "a point 0.1 Å from the highest atom, which is Cl", "note": "One k-point couples the damage to its periodic images, so each method's value includes +1.32 eV, by which a shifted 2×2 mesh changes r²SCAN's on the same structures. Its own record lists a doubt.", "r²SCAN": 17.73, "r²SCAN+rVV10": 17.57, "PBEsol": 14.61, "RPBE": 16.06}, {"member": "a point 0.1 Å from the middle of the widest gap between the top atoms", "note": "The impact reaches the slab's back, so the slab wasn't relaxed. Its own record lists a doubt."}, {"member": "point 1 of an evenly scattered sequence", "note": "The impact reaches the slab's back, so the slab wasn't relaxed. Its own record lists a doubt."}], "agreement": {"margin": 0.3, "all methods": {"on_each_member's_sign": {"agree": 2, "disagree": 0}, "on_each_pair's_order": {"agree": 1, "disagree": 0}}, "r²SCAN+rVV10 against r²SCAN": {"on_each_member's_sign": {"agree": 2, "disagree": 0}, "on_each_pair's_order": {"agree": 1, "disagree": 0}, "mean_difference": -0.085, "mean_absolute_difference_as_percent_of_the_mean_size": 0.6, "mean_absolute_difference_in_changes_between_members_as_percent_of_their_mean_size": 2.3}, "PBEsol against r²SCAN": {"on_each_member's_sign": {"agree": 2, "disagree": 0}, "on_each_pair's_order": {"agree": 1, "disagree": 0}, "mean_difference": -2.03, "mean_absolute_difference_as_percent_of_the_mean_size": 14.1, "mean_absolute_difference_in_changes_between_members_as_percent_of_their_mean_size": 33.0}, "RPBE against r²SCAN": {"on_each_member's_sign": {"agree": 2, "disagree": 0}, "on_each_pair's_order": {"agree": 1, "disagree": 0}, "mean_difference": -1.1, "mean_absolute_difference_as_percent_of_the_mean_size": 7.6, "mean_absolute_difference_in_changes_between_members_as_percent_of_their_mean_size": 17.4}}}]}